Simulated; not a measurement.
{"title": "N dissolved in hexagonal MoC, between its sites and at its vacancies", "series": ["Light impurities in hexagonal MoC, at C vacancies", "Light impurities in hexagonal MoC, at Mo vacancies", "Light impurities in hexagonal MoC, between the sites", "N in conducting carbides, at vacancies", "N in conducting carbides, between the sites"], "method": "Plane-wave PAW DFT in VASP 6.6.1, in a neutral periodic cell of the ideal crystal, of fixed size, with no spin–orbit coupling. The supercells have no spin, though PBEsol tested the guest's main structures for a moment. The learned potentials PET-OMat-S 1.0 and PET-MAD-S 1.6 proposed structures and shaped the optimiser's steps, and give none of the values. r²SCAN relaxed them with quicker settings: a coarse 2×2×2 k-mesh, a smearing of 0.2 eV, a cutoff of 400 eV, and softer PAW datasets, some with fewer semicore shells. Those also gave the guest's force constants, by central differences with the host held still. Its final energies are single points at 500 eV, with the recommended or harder datasets, on a 5×5×5 mesh in the coarse mesh's density (Harris's energy), extrapolated from a smearing of 0.1 eV to none. For those each structure was given any symmetry that it had within 0.1 Å, and stretched to those datasets' lattice, which was relaxed at 800 eV. r²SCAN+rVV10, PBEsol and RPBE gave single points at those structures on the coarse mesh, stretched to each one's own lattice (for r²SCAN+rVV10 only to first order, by the pressure), and take r²SCAN's correction for the mesh and its force constants. Each relaxed its own gases and elements.", "search": "Each potential relaxed the guest from starts all over the crystal and within 2.8 Å of each vacancy, and shook the lowest forms. Forms with a neighbour of another element in the vacancy, and the guest at that neighbour's site, were also sought. r²SCAN screened the unlike low ones by single points, and relaxed the likeliest. A lower form can be missed, and the guest meets no other defect or guest. Twenty random cases were searched again, harder and from another seed but with the same potentials. They gave no lower interstitial, and one trap that was 0.04 eV lower. ", "definitions": "A solution energy is that of putting one guest atom in the crystal, in the lowest form found, and is positive where that costs energy. It's static unless it has the zero-point energies, of the guest and the gas alone. At a vacancy the guest may take the empty site or lie beside it, and the removed atom joins its own pure element (diamond; body-centred cubic Mo), so those energies are lower in a crystal that is poor in that element, and the sites are not for one equilibrium. A binding energy is that gained when an interstitial guest meets a vacancy that is already there. A solubility is the guests per host atom in equilibrium with 1 bar of each named gas, for an ideal gas and guests that don't meet. Above about −2 it only says how far the guest's activity must fall for the solution to be dilute, and any compound that the guest forms with the host would cap it. Values at a temperature count the guest's own harmonic vibrations and its equivalent places, but not the host's vibrations, expansion, melting or changes of phase, which can be worth a decade or two. A relaxation volume is the defect's swelling of the crystal at a fixed shape: the rise in the cell's pressure times its volume, over the bulk modulus for an even scaling of the perfect crystal. A free crystal's can differ much where the crystal is anisotropic or its atoms shift under pressure, and a small one even in sign. The strain energy is roughly what the even swelling would release, and hasn't been taken off.", "known_errors": "We found no sound measurement for this sort of guest and host, so these values are unchecked. In tests, a still finer mesh moved solution and binding energies by up to 0.07 eV (6%) in eight cases, harder datasets at 600 eV by up to 0.04 eV (1%) in six, and a self-consistent density moved five solution energies by up to 0.03 eV (1%). Seventeen metals' vacancies were within 3% of a second program's. The fine mesh's own correction can be 0.6 eV (20 to 60%), so the other methods, which borrow it, aren't wholly independent. The cell's size wasn't tested. Relaxation volumes come from the coarse mesh, and were up to 12% off for five interstitials, and probably about 20% for copper's vacancy, though one doubtful test gave 50%.", "doubts": ["Some of these results are doubtful; see the notes after them."], "host": {"name": "hexagonal MoC", "structure": "WC type", "space_group": "P-6m2 (187)", "r²SCAN lattice constants, Å": [2.914, 2.914, 2.819], "r²SCAN bulk modulus, under a uniform stretch with no relaxation, GPa": 364, "supercell": "128 sites, about 11 Å or more from their images", "formation energy, eV per atom": {"r²SCAN": -0.2, "r²SCAN+rVV10": -0.21, "PBEsol": -0.22, "RPBE": -0.18}, "r²SCAN mean Bader charges, e": {"Mo": 1.29, "C": -1.29}}, "forms": {"as an interstitial": {"solution energy, eV": {"from N₂ gas": {"static": {"r²SCAN": 2.13, "r²SCAN+rVV10": 1.97, "PBEsol": 1.67, "RPBE": 2.57}, "with zero-point energies": {"r²SCAN": 2.15, "r²SCAN+rVV10": 1.99, "PBEsol": 1.7, "RPBE": 2.6}}, "from NH₃, leaving H₂": {"static": {"r²SCAN": 3.12, "r²SCAN+rVV10": 2.97, "PBEsol": 2.9, "RPBE": 3.39}, "with zero-point energies": {"r²SCAN": 2.7, "r²SCAN+rVV10": 2.55, "PBEsol": 2.49, "RPBE": 2.99}}}, "agreement": "r²SCAN, r²SCAN+rVV10, PBEsol and RPBE put the static solution energy from N₂ gas from 1.67 to 2.57 eV, a spread of 42% of r²SCAN's value.", "log₁₀ of the solubility in this form": {"under N₂": {"100 °C": {"r²SCAN": -32.7, "r²SCAN+rVV10": -30.6, "PBEsol": -26.6, "RPBE": -38.7}, "400 °C": {"r²SCAN": -19.8, "r²SCAN+rVV10": -18.6, "PBEsol": -16.4, "RPBE": -23.1}, "800 °C": {"r²SCAN": -13.7, "r²SCAN+rVV10": -13.0, "PBEsol": -11.6, "RPBE": -15.8}}, "under NH₃ and H₂": {"100 °C": {"r²SCAN": -36.0, "r²SCAN+rVV10": -33.9, "PBEsol": -33.1, "RPBE": -39.8}, "400 °C": {"r²SCAN": -19.1, "r²SCAN+rVV10": -17.9, "PBEsol": -17.5, "RPBE": -21.2}, "800 °C": {"r²SCAN": -11.0, "r²SCAN+rVV10": -10.3, "PBEsol": -10.0, "RPBE": -12.3}}}, "r²SCAN's lowest form": {"form": "The guest is on a site of C, 0.01 Å from its centre. An atom of C (4.4 Å from the guest) lies off the sites, or shares one.", "guest's nearest atoms' distances, Å": {"Mo": [2.13, 2.2, 2.2, 2.2, 2.2, 2.2]}, "guest's Bader charge, e": -1.38, "guest's Bader volume, Å³": 9.1, "quanta of the guest's vibrations, meV": [63, 66, 69], "relaxation volume, Å³": 3.2, "strain energy of the fixed cell, eV": 0.01, "atoms around the guest (x y z from it, Å)": "Mo 0.00 -1.64 1.37; Mo -1.46 0.84 -1.41; Mo 1.46 0.84 -1.41; Mo -1.46 0.84 1.41; Mo 1.46 0.84 1.41; Mo 0.00 -1.68 -1.42; C 0.00 0.00 -2.81; C 0.00 0.01 2.82; C 1.46 2.51 0.00; C -1.46 2.51 0.00; C -1.47 -2.52 -0.01; C 1.47 -2.52 -0.01; C -2.92 -0.01 0.00; C 2.92 -0.01 0.00"}, "other low forms": [{"static energy over that form, eV": {"r²SCAN": 0.06, "r²SCAN+rVV10": 0.07, "PBEsol": 0.07, "RPBE": 0.06}, "in r²SCAN": {"form": "The guest is on a site of C, 0.02 Å from its centre. An atom of C (3.4 Å from the guest) lies off the sites, or shares one.", "guest's nearest atoms' distances, Å": {"Mo": [2.19, 2.19, 2.19, 2.19, 2.2, 2.2], "C": [2.82, 2.82]}, "guest's Bader charge, e": -1.38, "guest's Bader volume, Å³": 9.2, "quanta of the guest's vibrations, meV": [62, 65, 68], "relaxation volume, Å³": 3.2, "strain energy of the fixed cell, eV": 0.01, "atoms around the guest (x y z from it, Å)": "Mo 1.44 0.85 -1.41; Mo 1.44 0.85 1.41; Mo -0.02 -1.67 -1.41; Mo -0.02 -1.67 1.41; Mo -1.42 0.82 -1.47; Mo -1.42 0.82 1.47; C 0.00 0.00 -2.82; C 0.00 0.00 2.82; C 2.90 0.01 0.00; C 1.44 -2.51 0.00; C 1.43 2.54 0.00; C -1.48 -2.51 0.00; C -1.53 2.49 0.00; C -2.92 0.08 0.00; C -2.93 1.69 0.00"}}, {"static energy over that form, eV": {"r²SCAN": 0.07, "r²SCAN+rVV10": 0.07, "PBEsol": 0.07, "RPBE": 0.06}, "in r²SCAN": {"form": "The guest is on a site of C, 0.03 Å from its centre. An atom of C (3.3 Å from the guest) lies off the sites, or shares one.", "guest's nearest atoms' distances, Å": {"Mo": [2.18, 2.19, 2.19, 2.19, 2.21, 2.21], "C": [2.79]}, "guest's Bader charge, e": -1.38, "guest's Bader volume, Å³": 9.2, "quanta of the guest's vibrations, meV": [64, 64, 67], "relaxation volume, Å³": 3.2, "strain energy of the fixed cell, eV": 0.01, "atoms around the guest (x y z from it, Å)": "Mo 0.00 -1.67 -1.39; Mo 0.00 -1.66 1.42; Mo -1.46 0.85 -1.40; Mo 1.46 0.85 -1.40; Mo -1.51 0.82 1.38; Mo 1.51 0.82 1.38; C 0.00 0.01 -2.79; C 0.00 0.08 2.84; C -1.45 -2.52 0.02; C 1.45 -2.52 0.02; C -2.92 0.00 0.02; C 2.92 0.00 0.02; C 1.46 2.54 0.01; C -1.46 2.54 0.01; C 0.00 1.70 2.84"}}]}, "at the C vacancy": {"lone vacancy's formation energy, eV": {"r²SCAN": 2.05, "r²SCAN+rVV10": 2.13, "PBEsol": 2.08, "RPBE": 1.83}, "solution energy, with the making of the vacancy, eV": {"from N₂ gas": {"static": {"r²SCAN": -1.36, "r²SCAN+rVV10": -1.5, "PBEsol": -1.48, "RPBE": -0.77}, "with zero-point energies": {"r²SCAN": -1.34, "r²SCAN+rVV10": -1.48, "PBEsol": -1.46, "RPBE": -0.75}}, "from NH₃, leaving H₂": {"static": {"r²SCAN": -0.37, "r²SCAN+rVV10": -0.5, "PBEsol": -0.25, "RPBE": 0.05}, "with zero-point energies": {"r²SCAN": -0.79, "r²SCAN+rVV10": -0.93, "PBEsol": -0.67, "RPBE": -0.36}}}, "binding energy, eV": {"static": {"r²SCAN": 5.54, "r²SCAN+rVV10": 5.6, "PBEsol": 5.24, "RPBE": 5.17}, "with zero-point energies": {"r²SCAN": 5.54, "r²SCAN+rVV10": 5.61, "PBEsol": 5.24, "RPBE": 5.18}}, "agreement": "r²SCAN, r²SCAN+rVV10, PBEsol and RPBE put the static binding energy from 5.17 to 5.60 eV, a spread of 8% of r²SCAN's value.", "log₁₀ of the vacancies per host atom that would trap half of the guests": {"100 °C": {"r²SCAN": -74.2, "r²SCAN+rVV10": -75.2, "PBEsol": -70.2, "RPBE": -69.3}, "400 °C": {"r²SCAN": -40.8, "r²SCAN+rVV10": -41.3, "PBEsol": -38.6, "RPBE": -38.1}, "800 °C": {"r²SCAN": -25.3, "r²SCAN+rVV10": -25.6, "PBEsol": -23.9, "RPBE": -23.6}}, "in r²SCAN": {"form": "The guest is on a site of C, 0.0 Å from its centre.", "guest's nearest atoms' distances, Å": {"Mo": [2.19, 2.19, 2.19, 2.19, 2.19, 2.19], "C": [2.82, 2.82]}, "guest's Bader charge, e": -1.38, "guest's Bader volume, Å³": 9.2, "quanta of the guest's vibrations, meV": [63, 66, 66], "relaxation volume, Å³": -1.0, "strain energy of the fixed cell, eV": 0.0, "atoms around the guest (x y z from it, Å)": "Mo 1.46 0.84 1.41; Mo 1.46 0.84 -1.41; Mo -1.46 0.84 1.41; Mo -1.46 0.84 -1.41; Mo 0.00 -1.68 1.41; Mo 0.00 -1.68 -1.41; C 0.00 0.00 -2.82; C 0.00 0.00 2.82; C 1.46 -2.52 0.00; C -1.46 2.52 0.00; C -1.46 -2.52 0.00; C -2.91 0.00 0.00; C 1.46 2.52 0.00; C 2.91 0.00 0.00"}}, "at the Mo vacancy": {"lone vacancy's formation energy, eV": {"r²SCAN": 5.93, "r²SCAN+rVV10": 6.14, "PBEsol": 6.24, "RPBE": 5.55}, "solution energy, with the making of the vacancy, eV": {"from N₂ gas": {"static": {"r²SCAN": 4.85, "r²SCAN+rVV10": 4.88, "PBEsol": 4.9, "RPBE": 5.07}, "with zero-point energies": {"r²SCAN": 4.87, "r²SCAN+rVV10": 4.9, "PBEsol": 4.92, "RPBE": 5.09}}, "from NH₃, leaving H₂": {"static": {"r²SCAN": 5.84, "r²SCAN+rVV10": 5.87, "PBEsol": 6.13, "RPBE": 5.89}, "with zero-point energies": {"r²SCAN": 5.42, "r²SCAN+rVV10": 5.45, "PBEsol": 5.72, "RPBE": 5.48}}}, "binding energy, eV": {"static": {"r²SCAN": 3.21, "r²SCAN+rVV10": 3.24, "PBEsol": 3.01, "RPBE": 3.05}, "with zero-point energies": {"r²SCAN": 3.21, "r²SCAN+rVV10": 3.24, "PBEsol": 3.01, "RPBE": 3.05}}, "agreement": "r²SCAN, r²SCAN+rVV10, PBEsol and RPBE put the static binding energy from 3.01 to 3.24 eV, a spread of 7% of r²SCAN's value.", "log₁₀ of the vacancies per host atom that would trap half of the guests": {"100 °C": {"r²SCAN": -43.9, "r²SCAN+rVV10": -44.3, "PBEsol": -41.2, "RPBE": -41.7}, "400 °C": {"r²SCAN": -24.5, "r²SCAN+rVV10": -24.7, "PBEsol": -23.0, "RPBE": -23.2}, "800 °C": {"r²SCAN": -15.4, "r²SCAN+rVV10": -15.6, "PBEsol": -14.5, "RPBE": -14.7}}, "in r²SCAN": {"form": "The guest is on a site of C, 0.12 Å from its centre. Site with no atom of its own within 0.7 Å: Mo (2.3 Å from the guest). An atom of C (2.9 Å from the guest) lies off the sites, or shares one.", "guest's nearest atoms' distances, Å": {"Mo": [2.11, 2.12, 2.15, 2.18, 2.22], "C": [2.72]}, "guest's Bader charge, e": -1.32, "guest's Bader volume, Å³": 10.1, "quanta of the guest's vibrations, meV": [64, 65, 70], "relaxation volume, Å³": -0.7, "strain energy of the fixed cell, eV": 0.0, "atoms around the guest (x y z from it, Å)": "Mo 0.06 -1.64 -1.33; Mo -1.39 0.87 -1.33; Mo 1.52 0.89 -1.22; Mo -1.36 0.88 1.46; Mo 0.07 -1.66 1.47; C 0.08 0.05 -2.72; C -1.39 -2.48 0.08; C -2.85 0.05 0.09; C 0.16 0.03 2.86; C -1.39 2.56 0.09; C 1.53 -2.49 0.08; C 1.53 -0.19 2.50; C 3.06 0.00 0.02; C 1.53 2.68 0.04"}}}, "notes_on_the_results": {"doubts": ["In the lowest interstitial at least one of the host's atoms has left its own site, which may take a high barrier. The values assume that such an atom stays near, though it may go off altogether and leave the guest with a vacancy. By the quicker settings, the guest in the undisturbed crystal lies about 2.9 eV higher, and would have a higher solution energy, a stronger binding to vacancies and perhaps a lower barrier, by up to that much."]}, "run_times": ["a perfect crystal, relaxed in r²SCAN in VASP, 4 runs (1 to 2 atoms): 68 to 170 s each on 32 vCPUs (AMD EPYC).", "a perfect crystal, relaxed in PBEsol in VASP, 3 runs (1 to 2 atoms): 40 to 88 s each on 32 vCPUs (AMD EPYC).", "a perfect crystal, relaxed in RPBE in VASP, 3 runs (1 to 2 atoms): 35 to 315 s each on 32 vCPUs (AMD EPYC, Intel Xeon).", "a perfect crystal, relaxed in r²SCAN+rVV10 in VASP, 3 runs (1 to 2 atoms): 50 to 160 s each on 32 vCPUs (AMD EPYC).", "a reference gas, relaxed in r²SCAN in VASP, with its vibrations, 3 runs (2 to 4 atoms): 197 to 542 s each on 16 vCPUs (AMD EPYC).", "a reference gas, relaxed in PBEsol in VASP, with its vibrations, 3 runs (2 to 4 atoms): 131 to 211 s each on 16 vCPUs (AMD EPYC).", "a reference gas, relaxed in RPBE in VASP, with its vibrations, 3 runs (2 to 4 atoms): 90 to 210 s each on 16 vCPUs (AMD EPYC).", "a reference gas, relaxed in r²SCAN+rVV10 in VASP, with its vibrations, 3 runs (2 to 4 atoms): 550 to 1,448 s each on 16 vCPUs (AMD EPYC).", "single points in r²SCAN and r²SCAN+rVV10 in VASP, with Bader charges by critic2, and r²SCAN's levels on the fine mesh, 10 runs (127 to 129 atoms): 3,363 to 9,776 s each on 32 vCPUs (AMD EPYC, Intel Xeon).", "a PBEsol single point in VASP, on the coarse mesh, 10 runs (127 to 129 atoms): 535 to 939 s each on 16 vCPUs (AMD EPYC, Intel Xeon).", "a RPBE single point in VASP, on the coarse mesh, 10 runs (127 to 129 atoms): 844 to 4,094 s each on 16 vCPUs (AMD EPYC, Intel Xeon).", "a search for forms and paths with the learned potential PET-OMat-S 1.0, which only proposes structures (129 atoms): 3,553 s on 8 vCPUs (AMD EPYC).", "a search for forms and paths with the learned potential PET-MAD-S 1.6, which only proposes structures (129 atoms): 3,586 s on 8 vCPUs (Intel Xeon).", "the choice of the next runs, with any further paths from the learned potential PET-OMat-S 1.0, 15 runs: 3 to 14 s each on 4 vCPUs (AMD EPYC, Intel Xeon).", "a r²SCAN single point in VASP, to screen a proposed structure, 86 runs (127 to 129 atoms): 592 to 2,087 s each on 16 vCPUs (AMD EPYC, Intel Xeon).", "a r²SCAN relaxation in VASP, with the guest's force constants, 8 runs (128 to 129 atoms): 1,649 to 2,644 s each on 32 vCPUs (AMD EPYC, Intel Xeon).", "a r²SCAN search for a saddle in VASP, with the guest's force constants and a descent to its ends, 5 runs (129 atoms): 2,942 to 9,540 s each on 32 vCPUs (AMD EPYC, Intel Xeon).", "a r²SCAN search for a saddle in VASP, from an elastic band, with the guest's force constants and a descent to its ends, 2 runs (129 atoms): 10,902 to 12,251 s each on 32 vCPUs (AMD EPYC).", "PBEsol single points in VASP, with and without spin, 4 runs (128 to 129 atoms): 1,871 to 2,654 s each on 16 vCPUs (AMD EPYC).", "a search for single sites' forms with the learned potential PET-MAD-S 1.6, which only proposes structures, 2 runs (127 atoms): 407 to 452 s each on 4 vCPUs (Intel Xeon).", "a search for single sites' forms with the learned potential PET-OMat-S 1.0, which only proposes structures, 2 runs (127 atoms): 267 to 269 s each on 4 vCPUs (Intel Xeon).", "a r²SCAN relaxation in VASP, 2 runs (127 atoms): 881 to 1,497 s each on 32 vCPUs (AMD EPYC).", "a search for the guest's forms at a vacancy with the learned potential PET-OMat-S 1.0, which only proposes structures, 4 runs (128 atoms): 142 to 236 s each on 8 vCPUs (AMD EPYC, Intel Xeon).", "a search for the guest's forms at a vacancy with the learned potential PET-MAD-S 1.6, which only proposes structures, 2 runs (128 atoms): 138 to 170 s each on 8 vCPUs (Intel Xeon)."]}